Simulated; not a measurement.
{"material": "F-43m TaRuSb(110) on P4₂/nmc HfO₂(100)", "family": "junctions of semiconductors and insulators", "design": {"substrate": "HfO2 P4_2/nmc", "film": "TaRuSb", "fit": 1}, "method": "One abrupt interface between two stoichiometric slabs in vacuum, at 0 K, with the film strained to the substrate. Indices are on the axes of each space group's standard setting. Each crystal was relaxed beforehand in r²SCAN+rVV10 in VASP. The learned potential PET-MAD ranked its faces and endings, and with D3 chose the arrangement, and but for magnetic metals and some other magnets set the film's thinning and inner displacements and each slab's far face, which DFT holds as they are. r²SCAN+rVV10 in our DFT code (PAW, 480 eV, dipole correction) relaxed up to 6 Å on each side of the interface, and the same atoms of each slab alone, for up to three pairs of endings. The values are those of the pair with the highest work of separation less the cost of its two cuts, which is the potential's less what the bare slabs gain in DFT. Band edges are those of the unstrained bulk crystals in HSE06, plus any spin–orbit shift from r²SCAN in VASP, lined up by the atoms' potentials in each slab's middle, and followed to the interface along any field there.", "check_against_measurements": {"summary": "The valence offsets were compared with published measurements on 103 pairs, whatever face was measured, and the conduction offsets on 40, many of them derived from measured gaps. They were 0.91 and 0.93 eV off (root mean square). Half of the valence offsets were within 0.38 eV, but 19 missed by over 1 eV, and the worst by 3.9 eV. Sorted afterwards, those with a face that is said to be made neutral by a partly filled plane, or with a warning of a field, did no better than predicting no change, and those with a gap of over 6 eV were about 1.2 eV off. The work and the dipole are unchecked. About a fifth of the library was added after this comparison: most of its magnets, ordered alloys and semimetals, every crystal of over 24 atoms, and those with Pr, Nd or a noble gas.", "properties": {"valence offset": {"bar": "missed, with a mean error in a change of 0.92 eV, against a bar of 0.35 and 1.76 for predicting no change", "least_change_taken_as_resolved": "0.95 eV"}, "conduction offset": {"bar": "missed, with a mean error in a change of 0.70 eV, against a bar of 0.35 and 1.42 for predicting no change", "least_change_taken_as_resolved": "0.95 eV"}}}, "known_limit": "Our DFT code often warns that a k-mesh, which is shifted off Γ, lacks the crystal's symmetry. For 107 bulk crystals with that warning, the HSE06 gaps were within 0.1 eV of VASP's. Its effect on the slabs is untested.", "warnings": ["Nothing tests how far the two crystals would react in time, or whether this interface could be grown. Other faces, endings or oxygen contents can give very different values."], "caution": "Some of these results are doubtful; see the notes after them.", "substrate": {"formula": "HfO2", "space_group": "P4_2/nmc", "lattice_lengths_A": [3.564, 3.564, 5.152], "face": "(100)", "cells_in_the_ending": 1, "outer_planes_before_relaxing": "HfO₂, HfO₂ at 1.8 Å", "on_the_relaxed_bare_face": "each element's outermost atom lies at a depth of 0.0 Å for O and 0.3 Å for Hf", "hse06_gap_eV": 6.3, "r2scan_rvv10_gap_without_spin_orbit_coupling_eV": 5.16, "spin_orbit_coupling_included": true, "bare_ionisation_energy_eV": 7.18, "bare_electron_affinity_eV": 0.88}, "film": {"formula": "TaRuSb", "space_group": "F-43m", "lattice_lengths_A": [6.141, 6.141, 6.141], "face": "(110)", "cells_in_the_ending": 1, "outer_planes_before_relaxing": "TaRuSb, TaRuSb at 2.2 Å", "on_the_relaxed_bare_face": "each element's outermost atom lies at a depth of 0.0 Å for Sb, 0.3 Å for Ru and 0.4 Å for Ta", "note": "The lattice lengths are the unstrained crystal's, and the bare levels the strained film's.", "hse06_gap_eV": 1.25, "r2scan_rvv10_gap_without_spin_orbit_coupling_eV": 0.86, "spin_orbit_coupling_included": true, "bare_ionisation_energy_eV": 4.8, "bare_electron_affinity_eV": 3.56}, "fit": "2 cells of TaRuSb(110) on 3 of HfO₂(100), with [001] along [011], in 55.1 Å² and 165 atoms; the film is strained by +2.8% and +0.5% in the plane and −1.6% along its normal", "values": {"valence_offset_eV": 3.81, "conduction_offset_eV": -1.25, "work_of_separation_J_per_m2": 2.07, "shortest_distance_across_A": 1.94, "interface_dipole_eV": 1.43, "alignment": "straddling (type I), with the lower conduction edge in TaRuSb and the higher valence edge in TaRuSb"}, "standard_errors": {}, "definitions": {"valence_offset_eV": "The film's valence edge less the substrate's.", "conduction_offset_eV": "The film's conduction edge less the substrate's.", "work_of_separation_J_per_m2": "The energy to part the interface into two relaxed slabs, with the film still strained.", "shortest_distance_across_A": "The shortest distance between an atom of the substrate and one of the film.", "interface_dipole_eV": "How far joining raises the film's levels against the substrate's, from where a common vacuum level puts them."}, "search": ["the learned potential PET-MAD, with D3's dispersion, relaxed 32 placings, and has a work of separation of 2.22 J/m² for this one", "HfO₂ ends, before relaxing and in one cell of its face, in HfO₂, HfO₂ at 1.8 Å", "TaRuSb ends, before relaxing and in one cell of its face, in TaRuSb, TaRuSb at 2.2 Å"], "other_endings": [], "bonding": "shortest distance across 1.94 Å (Ta–O, the film's atom first); contacts within 1.17 times their covalent radii and 0.7 Å of both atoms' shortest: Ta–O 3.6 per nm² at 1.94–1.98 Å, Ru–O 3.6 per nm² at 2.41–2.42 Å, Ru–Hf 3.6 per nm² at 2.88–3.00 Å, Sb–Hf 3.6 per nm² at 2.89–2.93 Å", "structure": {"cell_A": [[3.564, 5.152, 0.0], [-7.128, 5.152, 0.0], [0.0, 0.0, 56.0]], "symbols": "Hf O O Hf O O Hf O O Hf O O Hf O O Hf O O Hf O O Hf O O Hf O O Hf O O Hf O O Hf O O Hf O O Hf O O Hf O O Hf O O Hf O O Hf O O Hf O O Hf O O Hf O O Hf O O Hf O O Hf O O Hf O O Hf O O Hf O O Hf O O Hf O O Hf O O Hf O O Hf O O Hf O O Ta Ru Sb Ta Ru Sb Ta Ru Sb Ta Ru Sb Ta Ru Sb Ta Ru Sb Ta Ru Sb Ta Ru Sb Ta Ru Sb Ta Ru Sb Ta Ru Sb Ta Ru Sb Ta Ru Sb Ta Ru Sb Ta Ru Sb Ta Ru Sb Ta Ru Sb Ta Ru Sb Ta Ru Sb Ta Ru Sb Ta Ru Sb Ta Ru Sb", "substrate_atoms": 99, "positions_from_the_learned_potential_A": [[-3.56, 7.2, 7.41], [-1.78, 6.06, 7.07], [-1.78, 8.49, 7.13], [-1.78, 4.68, 8.67], [-3.56, 5.85, 8.92], [-3.57, 8.47, 8.96], [-3.56, 7.67, 10.9], [-1.78, 6.72, 10.89], [-5.35, 4.14, 10.73], [-1.78, 5.15, 12.57], [-3.56, 6.19, 12.57], [-3.56, 8.77, 12.57], [-3.56, 7.73, 14.35], [-1.78, 6.69, 14.35], [-5.35, 4.11, 14.35], [-1.78, 5.15, 16.13], [-3.56, 6.19, 16.13], [-3.56, 8.77, 16.13], [-3.56, 7.73, 17.92], [-1.78, 6.69, 17.92], [-5.35, 4.11, 17.92], [-1.78, 5.15, 19.7], [-3.56, 6.19, 19.7], [-3.56, 8.77, 19.7], [-3.61, 7.66, 21.42], [-1.79, 6.64, 21.65], [-5.21, 4.06, 21.5], [-1.78, 5.1, 23.27], [-3.74, 6.22, 23.36], [-3.44, 8.78, 23.2], [-3.5, 7.69, 24.92], [-1.84, 6.48, 24.87], [-5.24, 3.81, 25.13], [-0.0, 2.05, 7.41], [-5.35, 6.06, 7.07], [1.78, 3.34, 7.13], [-5.35, 4.68, 8.67], [0.0, 0.69, 8.92], [-0.0, 3.31, 8.96], [0.0, 2.52, 10.9], [-5.35, 6.72, 10.89], [1.78, 4.14, 10.73], [-5.35, 5.15, 12.57], [0.0, 1.04, 12.57], [0.0, 3.61, 12.57], [0.0, 2.58, 14.35], [-5.35, 6.69, 14.35], [1.78, 4.11, 14.35], [-5.35, 5.15, 16.13], [0.0, 1.04, 16.13], [0.0, 3.61, 16.13], [0.0, 2.58, 17.92], [-5.35, 6.69, 17.92], [1.78, 4.11, 17.92], [-5.35, 5.15, 19.7], [0.0, 1.04, 19.7], [0.0, 3.61, 19.7], [0.02, 2.59, 21.43], [-5.38, 6.65, 21.42], [1.73, 4.06, 21.57], [-5.26, 4.9, 23.34], [0.24, 1.01, 23.53], [-0.45, 3.47, 23.27], [0.03, 2.5, 25.0], [-5.19, 6.58, 25.69], [1.7, 3.7, 24.72], [-0.0, 7.2, 7.41], [1.78, 6.06, 7.07], [-1.78, 3.34, 7.13], [1.78, 4.68, 8.67], [0.0, 5.85, 8.92], [-3.57, 3.31, 8.96], [0.0, 7.67, 10.9], [-1.78, 1.57, 10.89], [-1.78, 4.14, 10.73], [1.78, 5.15, 12.57], [-0.0, 6.19, 12.57], [-3.56, 3.61, 12.57], [-3.56, 2.58, 14.35], [-1.78, 1.54, 14.35], [-1.78, 4.11, 14.35], [1.78, 5.15, 16.13], [-0.0, 6.19, 16.13], [-3.56, 3.61, 16.13], [-3.56, 2.58, 17.92], [-1.78, 1.54, 17.92], [-1.78, 4.11, 17.92], [1.78, 5.15, 19.7], [-0.0, 6.19, 19.7], [-3.56, 3.61, 19.7], [-3.51, 2.56, 21.42], [-1.71, 1.48, 21.56], [-1.88, 4.1, 21.41], [1.96, 5.15, 23.36], [0.09, 6.06, 23.31], [-3.42, 3.58, 23.32], [-0.05, 7.47, 24.93], [-1.73, 1.29, 25.13], [-1.7, 3.87, 25.49], [-5.61, 6.19, 48.63], [-1.12, 1.08, 48.62], [-3.88, 8.72, 48.93], [1.53, 4.92, 46.7], [-4.74, 7.44, 46.63], [-0.25, 2.38, 46.56], [-5.62, 6.18, 44.47], [-1.15, 1.03, 44.48], [-3.83, 8.79, 44.52], [1.52, 4.9, 42.37], [-4.71, 7.47, 42.36], [-0.26, 2.35, 42.36], [-5.61, 6.19, 40.23], [-1.15, 1.03, 40.23], [-3.82, 8.8, 40.23], [1.52, 4.9, 38.09], [-4.71, 7.47, 38.09], [-0.26, 2.35, 38.09], [-5.61, 6.19, 35.96], [-1.15, 1.03, 35.95], [-3.82, 8.8, 35.95], [1.52, 4.9, 33.82], [-4.71, 7.47, 33.82], [-0.26, 2.35, 33.82], [-5.6, 6.18, 31.68], [-1.15, 1.03, 31.68], [-3.82, 8.79, 31.69], [1.54, 4.96, 29.59], [-4.71, 7.45, 29.57], [-0.24, 2.39, 29.57], [-5.63, 6.12, 27.48], [-1.1, 1.28, 27.36], [-3.85, 8.93, 27.56], [-2.05, 3.61, 48.63], [-4.68, 3.66, 48.62], [-0.32, 6.14, 48.93], [-2.03, 7.5, 46.7], [-1.18, 4.86, 46.63], [-3.81, 4.95, 46.56], [-2.05, 3.6, 44.47], [-4.71, 3.61, 44.48], [-0.26, 6.22, 44.52], [-2.04, 7.48, 42.37], [-1.15, 4.89, 42.36], [-3.82, 4.93, 42.36], [-2.04, 3.61, 40.23], [-4.71, 3.61, 40.23], [-0.26, 6.22, 40.23], [-2.04, 7.48, 38.09], [-1.15, 4.89, 38.09], [-3.82, 4.93, 38.09], [-2.04, 3.61, 35.96], [-4.71, 3.61, 35.95], [-0.26, 6.22, 35.95], [-2.04, 7.48, 33.82], [-1.15, 4.89, 33.82], [-3.82, 4.93, 33.82], [-2.04, 3.62, 31.7], [-4.72, 3.62, 31.68], [-0.25, 6.24, 31.72], [-2.02, 7.52, 29.56], [-1.14, 4.9, 29.64], [-3.78, 4.93, 29.56], [-2.04, 3.64, 27.38], [-4.67, 3.68, 27.41], [-0.25, 6.19, 27.57]], "relaxed_positions_A": [[-3.56, 7.2, 7.41], [-1.78, 6.06, 7.07], [-1.78, 8.49, 7.13], [-1.78, 4.68, 8.67], [-3.56, 5.85, 8.92], [-3.57, 8.47, 8.96], [-3.56, 7.67, 10.9], [-1.78, 6.72, 10.89], [-5.35, 4.14, 10.73], [-1.78, 5.15, 12.57], [-3.56, 6.19, 12.57], [-3.56, 8.77, 12.57], [-3.56, 7.73, 14.35], [-1.78, 6.69, 14.35], [-5.35, 4.11, 14.35], [-1.78, 5.15, 16.13], [-3.56, 6.19, 16.13], [-3.56, 8.77, 16.13], [-3.56, 7.73, 17.92], [-1.78, 6.69, 17.92], [-5.35, 4.11, 17.92], [-1.78, 5.15, 19.7], [-3.56, 6.19, 19.7], [-3.56, 8.77, 19.7], [-3.6, 7.66, 21.44], [-1.79, 6.7, 21.54], [-5.2, 4.13, 21.5], [-1.79, 5.02, 23.38], [-3.72, 6.2, 23.28], [-3.44, 8.79, 23.19], [-3.51, 7.69, 24.91], [-1.86, 6.48, 24.86], [-5.27, 3.8, 25.12], [-0.0, 2.05, 7.41], [-5.35, 6.06, 7.07], [1.78, 3.34, 7.13], [-5.35, 4.68, 8.67], [0.0, 0.69, 8.92], [-0.0, 3.31, 8.96], [0.0, 2.52, 10.9], [-5.35, 6.72, 10.89], [1.78, 4.14, 10.73], [-5.35, 5.15, 12.57], [0.0, 1.04, 12.57], [0.0, 3.61, 12.57], [0.0, 2.58, 14.35], [-5.35, 6.69, 14.35], [1.78, 4.11, 14.35], [-5.35, 5.15, 16.13], [0.0, 1.04, 16.13], [0.0, 3.61, 16.13], [0.0, 2.58, 17.92], [-5.35, 6.69, 17.92], [1.78, 4.11, 17.92], [-5.35, 5.15, 19.7], [0.0, 1.04, 19.7], [0.0, 3.61, 19.7], [0.02, 2.6, 21.45], [-5.37, 6.71, 21.35], [1.72, 4.11, 21.54], [-5.26, 4.9, 23.39], [0.24, 1.02, 23.46], [-0.4, 3.47, 23.26], [0.05, 2.47, 24.98], [-5.19, 6.53, 25.59], [1.71, 3.7, 24.7], [-0.0, 7.2, 7.41], [1.78, 6.06, 7.07], [-1.78, 3.34, 7.13], [1.78, 4.68, 8.67], [0.0, 5.85, 8.92], [-3.57, 3.31, 8.96], [0.0, 7.67, 10.9], [-1.78, 1.57, 10.89], [-1.78, 4.14, 10.73], [1.78, 5.15, 12.57], [0.0, 6.19, 12.57], [-3.56, 3.61, 12.57], [-3.56, 2.58, 14.35], [-1.78, 1.54, 14.35], [-1.78, 4.11, 14.35], [1.78, 5.15, 16.13], [0.0, 6.19, 16.13], [-3.56, 3.61, 16.13], [-3.56, 2.58, 17.92], [-1.78, 1.54, 17.92], [-1.78, 4.11, 17.92], [1.78, 5.15, 19.7], [0.0, 6.19, 19.7], [-3.56, 3.61, 19.7], [-3.53, 2.56, 21.45], [-1.72, 1.52, 21.53], [-1.88, 4.15, 21.44], [1.93, 5.16, 23.36], [0.04, 6.05, 23.27], [-3.45, 3.54, 23.32], [-0.05, 7.45, 24.96], [-1.73, 1.31, 25.02], [-1.75, 3.86, 25.37], [-5.55, 6.22, 48.66], [-1.06, 1.11, 48.65], [-3.82, 8.75, 48.96], [1.6, 4.95, 46.72], [-4.68, 7.47, 46.66], [-0.19, 2.41, 46.59], [-5.55, 6.21, 44.49], [-1.09, 1.06, 44.5], [-3.76, 8.82, 44.54], [1.58, 4.93, 42.39], [-4.65, 7.5, 42.39], [-0.2, 2.39, 42.39], [-5.55, 6.22, 40.25], [-1.09, 1.06, 40.25], [-3.76, 8.83, 40.25], [1.58, 4.93, 38.12], [-4.65, 7.5, 38.12], [-0.2, 2.39, 38.12], [-5.55, 6.22, 35.98], [-1.09, 1.06, 35.98], [-3.76, 8.83, 35.98], [1.58, 4.93, 33.84], [-4.65, 7.5, 33.84], [-0.2, 2.39, 33.84], [-5.54, 6.21, 31.69], [-1.08, 1.06, 31.69], [-3.76, 8.83, 31.71], [1.59, 4.96, 29.58], [-4.66, 7.48, 29.58], [-0.2, 2.41, 29.55], [-5.56, 6.15, 27.45], [-1.07, 1.27, 27.35], [-3.79, 8.94, 27.54], [-1.99, 3.65, 48.66], [-4.62, 3.69, 48.65], [-0.26, 6.17, 48.96], [-1.97, 7.53, 46.72], [-1.12, 4.89, 46.66], [-3.75, 4.98, 46.59], [-1.99, 3.63, 44.49], [-4.65, 3.64, 44.5], [-0.2, 6.25, 44.54], [-1.98, 7.51, 42.39], [-1.09, 4.93, 42.39], [-3.76, 4.96, 42.39], [-1.98, 3.64, 40.25], [-4.65, 3.64, 40.25], [-0.2, 6.25, 40.25], [-1.98, 7.51, 38.12], [-1.09, 4.93, 38.12], [-3.76, 4.96, 38.12], [-1.98, 3.64, 35.98], [-4.65, 3.64, 35.98], [-0.2, 6.25, 35.98], [-1.98, 7.51, 33.84], [-1.09, 4.93, 33.84], [-3.76, 4.96, 33.84], [-1.98, 3.64, 31.71], [-4.65, 3.65, 31.7], [-0.19, 6.27, 31.74], [-1.95, 7.54, 29.56], [-1.08, 4.92, 29.66], [-3.73, 4.96, 29.56], [-1.97, 3.71, 27.33], [-4.6, 3.69, 27.43], [-0.21, 6.16, 27.54]], "largest_force_eV_per_A": 0.076}, "notes_on_the_results": {"warnings": ["Alone, the slab of TaRuSb has states deep in its gap, as a face that isn't fully reconstructed does. Its bare levels, the dipole and the work may therefore be far from a real surface's, and so may the line-up where the crystals hardly bond."]}, "run_times": ["structure search with the learned potential PET-MAD and D3 (165 atoms): 267 s on 16 vCPUs (Intel Xeon).", "r²SCAN+rVV10 potentials and edges of a bulk crystal in our DFT code, 2 runs (3 to 6 atoms): 4 to 5 s each on 16 vCPUs (AMD EPYC).", "HSE06 band edges of a bulk crystal in our DFT code, 2 runs (3 to 6 atoms): 7 to 8 s each on 16 vCPUs (AMD EPYC).", "r²SCAN+rVV10 relaxation of a slab in our DFT code, 3 runs (66 to 165 atoms): 102 to 1,360 s each on 16 vCPUs (AMD EPYC, Intel Xeon).", "r²SCAN+rVV10 single point of a slab in our DFT code, 3 runs (66 to 165 atoms): 129 to 548 s each on 16 vCPUs (Intel Xeon)."]}